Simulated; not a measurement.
{"property": "cleavage with guests", "host": "Ru", "host_structure": "hcp", "plane": "(0 0 0 1)", "guest": "Sc on Ru sites", "coverage": "3.95 per nm², which is 1 in 4 of the plane's own cells", "series": ["The cleavage of hcp Ru on (0 0 0 1), with guests on Ru sites, 1 in 4 cells", "The cleavage of hcp Ru on (0 0 0 1), with Sc on Ru sites"], "definition": "The guests lie in an ordered sheet at the cut. The work of separation is the energy to part the crystal at a cut, per unit area, and so is the sum of the two new faces' energies. The rigid one moves the two sides apart with no atom relaxed, and the traction is its slope with the opening. The relaxed work's change for each guest is the guest's energy on the new face less that in the crystal, which is the segregation energy in Rice and Wang's theory of embrittlement. A negative one weakens the crystal. The number of guests is fixed, as in a fast fracture, and every cell is neutral. The relaxed work takes them from their lowest form in the crystal to their lowest on a face, and the rigid one parts the crystal as it has relaxed around them. The rigid values are those of one cut. The cut one layer further along, or one that leaves the guests on the other half, can be weaker. Other defects of the same atoms in the crystal, such as an interstitial guest beside a vacancy, weren't searched, and may be lower. The z axis is the plane's normal, so a slab's upper face is (0 0 0 1).", "method": "r²SCAN in VASP 6.6.1 (a patched build), on 32 sites that are 17.0 Å thick, in a cell of 5.41 × 5.41 Å at 60°, with about 12.5 Å of vacuum once they're apart. The learned potential PET-MAD ranked the plane's cuts, of which r²SCAN's lowest was taken, and searched the clean faces for a reconstruction in this cell. It then relaxed the guest from the faces' outermost Ru sites, and from each sort of Ru site in the crystal, in 22 relaxations. r²SCAN relaxed the lowest forms, and every value and structure here is DFT's. In the crystal the plane's lattice and the cell's lean were held, and its height relaxed on the coarser mesh, so the traction at no opening isn't quite zero. Moments were tried with the guest in the crystal and on a face. In the guest's relaxations, the host's own atoms were given moments only on a face whose clean form has some. Proposed forms in which a layer peels off, or a whole dense plane of a clean face slides onto other sites, were left out, since in a metastable crystal they begin another phase. The slab's middle, with 8 of its atoms, was held as in the crystal. The rest was relaxed on 25 k-points, and the energy is on 75 k-points, with Methfessel–Paxton smearing of 0.16 eV and, where its faces differ, a dipole correction. A relaxation had that only if the slab has a gap and its two vacuum levels differ by over 1 eV. The closed cell has the same points in the plane, and its cut was opened by lengthening its third vector, with fewer points along that as it opens, which can move the curve's tail by up to 3% of the work. All values are from plane waves to 600 eV and the PAW datasets Ru_sv_GW and Sc_sv_GW. Stresses were corrected for the basis's Pulay stress. Moments, parallel on each face, were tried on any d elements among the atoms that lose bonds. A magnetic state is given if it's over 4 meV lower, so where moments are just setting in, a traction can be too high by a few per cent of the peak. PBEsol, RPBE and r²SCAN+rVV10 repeated the key energies, and the traction at r²SCAN's peak, as single points on its structures, strained to their own lattices, but for r²SCAN+rVV10, which is on r²SCAN's. The other functionals had the starting moments of r²SCAN's magnetic states, and tried no others. Bader's charges are from critic2. Neighbours are listed out to 3.22 Å, or to 1.22 times the nearest one's distance if that is more, and gaps are those on the k-mesh. There is no spin–orbit coupling, zero-point motion or temperature.", "known_errors": "On the cases calculated so far, the main method missed its check against published measurements, most of them taken from abstracts or at second hand: against solutes' measured enthalpies of segregation to elements' surfaces, the sign was right in 63 of 69. The size was off by 85% (0.33 eV) at the median of 30, and typically 1.7 times the measured one, and the order was right in 87% of the pairs whose measurements differ by over 30%. In a few tests, a finer k-mesh, a thicker slab or single points in a second code, our DFT code, moved a guest's change in the relaxed work by about 0.01 eV, or under 1% of its cell's work. A harder search of 9 random cases moved none by over 0.01 eV. Those forms are included, but a face, or a guest on a site, may have a lower one too. The changes in the rigid work and the traction depend far more on the guest's form, and on how it lies to the cut: with N in AlN, two equally low forms give the first as 0.0 and −1.0 eV. ", "change_in_the_relaxed_work_eV_per_guest": {"r2SCAN": -1.18, "PBEsol": -1.31, "RPBE": -1.11, "r2SCAN+rVV10": -1.26}, "agreement_on_that_change": "The methods agree on the sign. They span 0.2 eV, or 16% of their mean size.", "change_in_the_relaxed_work_percent": {"r2SCAN": -13.0, "PBEsol": -13.7, "RPBE": -14.0, "r2SCAN+rVV10": -12.2}, "change_in_the_rigid_work_eV_per_guest": {"r2SCAN": -0.81, "PBEsol": -0.89, "RPBE": -0.75, "r2SCAN+rVV10": -0.9}, "change_in_the_peak_traction_percent": {"r2SCAN": -11.7, "PBEsol": -11.8, "RPBE": -12.5, "r2SCAN+rVV10": -11.4}, "agreement_on_the_traction's_change": "The methods agree on the sign. They span 1.1 percentage points, or 9% of their mean size.", "relaxed_work_of_separation_J_per_m2": {"with_guests": {"r2SCAN": 4.99, "PBEsol": 5.28, "RPBE": 4.18, "r2SCAN+rVV10": 5.73}, "clean": {"r2SCAN": 5.74, "PBEsol": 6.12, "RPBE": 4.87, "r2SCAN+rVV10": 6.53}}, "peak_traction_GPa": {"with_guests": {"r2SCAN": 35.0, "PBEsol": 37.1, "RPBE": 30.6, "r2SCAN+rVV10": 37.2}, "clean": {"r2SCAN": 39.6, "PBEsol": 42.1, "RPBE": 34.9, "r2SCAN+rVV10": 42.0}}, "cut": {"bonds_broken_in_the_cell": "12 Ru–Ru of 2.64 Å", "outermost_atoms": "4 Ru on both faces", "gap_between_its_atomic_planes_ang": 2.13}, "perfect_crystal_r2SCAN": {"space_group": "P6_3/mmc (194)", "conventional_cell_to_which_the_indices_refer": {"a_ang": 2.704, "c_ang": 4.26, "gamma": 120.0}, "atoms": [{"element": "Ru", "neighbours_ang": "6 Ru at 2.641, 6 Ru at 2.704", "bader_charge_e": 0.0}]}, "guest_in_the_crystal_r2SCAN": {"distance_from_the_cut's_middle_ang": 1.12, "neighbours_ang": "6 Ru at 2.704, 6 Ru at 2.740", "bader_charge_e": 1.48, "expansion_along_the_normal_on_the_coarser_mesh_ang": 0.1, "that_on_the_finer_mesh_estimated_from_its_remaining_stress_ang": 0.15, "starts_on_the_coarser_mesh": [{"start": "one of the search's", "ended": "as the one given"}], "structure": {"cell_ang": [[5.408, 0.0, 0.0], [2.704, 4.684, 0.0], [0.0, 0.0, 17.14]], "atoms_ang": ["Ru -1.352 -0.807 1.162", "Ru -1.352 0.781 3.226", "Ru -1.352 -0.778 5.376", "Ru -1.352 0.781 7.499", "Ru -1.352 -0.778 9.622", "Ru -1.352 0.781 11.771", "Ru -1.352 -0.807 13.835", "Ru 0.022 1.574 1.162", "Ru -0.017 3.132 3.264", "Ru -0.002 1.560 5.376", "Ru -0.003 3.124 7.499", "Ru -0.002 1.560 9.622", "Ru -0.017 3.132 11.734", "Ru 0.022 1.574 13.835", "Ru -0.007 3.127 16.069", "Ru 1.352 -0.781 1.037", "Ru 1.352 0.761 3.264", "Ru 1.352 -0.781 5.367", "Ru 1.352 0.777 7.499", "Ru 1.352 -0.781 9.631", "Ru 1.352 0.761 11.734", "Ru 1.352 -0.781 13.960", "Ru 1.352 0.773 16.069", "Ru 2.682 1.574 1.162", "Ru 2.721 3.132 3.264", "Ru 2.706 1.560 5.376", "Ru 2.707 3.124 7.499", "Ru 2.706 1.560 9.622", "Ru 2.721 3.132 11.734", "Ru 2.682 1.574 13.835", "Ru 2.711 3.127 16.069", "Sc -1.352 0.781 16.069"]}}, "guest_on_a_face_r2SCAN": {"face": "upper", "height_over_the_host's_outermost_atom_ang": 0.5, "neighbours_ang": "6 Ru at 2.751, 3 Ru at 2.995", "bader_charge_e": 1.48, "work_function_eV": {"upper_face": 4.19, "lower_face": 4.98}, "starts_on_the_coarser_mesh": [{"start": "one of the search's", "ended": "as the one given"}], "structure": {"cell_ang": [[5.408, 0.0, 0.0], [2.704, 4.684, 0.0], [0.0, 0.0, 27.4]], "atoms_ang": ["Ru -1.352 -0.788 6.329", "Ru -1.352 0.780 8.383", "Ru -1.352 -0.782 10.513", "Ru -1.352 0.780 12.641", "Ru -1.352 -0.781 14.771", "Ru -1.352 0.780 16.908", "Ru -1.352 -0.761 19.012", "Ru 0.007 1.565 6.329", "Ru 0.000 3.123 8.370", "Ru 0.001 1.562 10.513", "Ru 0.001 3.122 12.641", "Ru 0.001 1.561 14.771", "Ru -0.005 3.126 16.887", "Ru -0.017 1.551 19.012", "Ru 0.009 3.117 21.075", "Ru 1.353 -0.781 6.339", "Ru 1.353 0.779 8.370", "Ru 1.353 -0.781 10.520", "Ru 1.353 0.780 12.641", "Ru 1.353 -0.781 14.771", "Ru 1.353 0.774 16.887", "Ru 1.353 -0.781 19.043", "Ru 1.353 0.791 21.075", "Ru 2.699 1.565 6.329", "Ru 2.706 3.123 8.370", "Ru 2.704 1.562 10.513", "Ru 2.705 3.122 12.641", "Ru 2.705 1.561 14.771", "Ru 2.711 3.126 16.887", "Ru 2.722 1.551 19.012", "Ru 2.696 3.117 21.075", "Sc -1.352 0.780 21.580"]}}, "clean_slab_r2SCAN": {"work_function_eV": 4.99, "largest_move_from_the_crystal's_sites_ang": 0.09}, "rigid_opening_with_guests_r2SCAN": {"columns": ["opening_ang", "energy_J_per_m2", "traction_GPa"], "rows": ["0 | 0.0 | -0.6", "0.25 | 0.4 | 27.6", "0.45 | 1.032 | 34.2", "0.57 | 1.447 | 35.0", "0.65 | 1.726 | 34.7", "0.9 | 2.554 | 31.2", "1.4 | 3.842 | 20.4", "2.2 | 4.89 | 7.59", "apart | 5.402 | –"]}, "rigid_opening_clean_r2SCAN": {"columns": ["opening_ang", "energy_J_per_m2", "traction_GPa"], "rows": ["0 | 0.0 | 0.15", "0.25 | 0.514 | 33.9", "0.45 | 1.261 | 39.5", "0.5 | 1.456 | 39.6", "0.65 | 2.04 | 38.6", "0.9 | 2.95 | 34.0", "1.4 | 4.334 | 21.6", "2.2 | 5.421 | 7.57", "apart | 5.916 | –"]}, "run_times": ["r²SCAN relaxation of the crystal, in VASP (2 atoms): 491 s on 16 vCPUs (AMD EPYC).", "a search of cuts and their faces on the learned potential PET-MAD (8 atoms): 147 s on 16 vCPUs (AMD EPYC).", "r²SCAN relaxation of a slab, in VASP (8 atoms): 353 s on 16 vCPUs (AMD EPYC).", "r²SCAN trial of moments, in VASP (8 atoms): 485 s on 16 vCPUs (AMD EPYC).", "r²SCAN relaxation of a slab, from a shake, in VASP (8 atoms): 817 s on 16 vCPUs (AMD EPYC).", "a search of faces in a wider cell on the learned potential PET-MAD (32 atoms): 318 s on 16 vCPUs (AMD EPYC).", "r²SCAN relaxation of a slab, in VASP, 2 runs (32 atoms): 569 to 2,405 s each on 32 vCPUs (AMD EPYC).", "r²SCAN trial of moments, in VASP, 3 runs (32 atoms): 1,262 to 3,075 s each on 32 vCPUs (AMD EPYC).", "r²SCAN relaxation of a slab, from a shake, in VASP (32 atoms): 7,187 s on 32 vCPUs (AMD EPYC).", "a search of a guest's sites on the learned potential PET-MAD (32 atoms): 84 s on 16 vCPUs (AMD EPYC).", "r²SCAN single point of the closed cell, in VASP, 3 runs (32 atoms): 388 to 1,466 s each on 32 vCPUs (AMD EPYC, Intel Xeon).", "r²SCAN single point of a slab, in VASP, 4 runs (32 atoms): 1,122 to 3,558 s each on 32 vCPUs (AMD EPYC, Intel Xeon).", "r²SCAN single point of a partly opened cut, in VASP, 14 runs (32 atoms): 675 to 1,810 s each on 32 vCPUs (AMD EPYC, Intel Xeon).", "PBEsol relaxation of the crystal, in VASP (2 atoms): 73 s on 16 vCPUs (AMD EPYC).", "PBEsol single point of the closed cell, in VASP, 2 runs (32 atoms): 603 to 718 s each on 32 vCPUs (AMD EPYC).", "PBEsol single point of a slab, in VASP, 4 runs (32 atoms): 513 to 990 s each on 32 vCPUs (AMD EPYC).", "PBEsol single point of a partly opened cut, in VASP, 2 runs (32 atoms): 635 to 778 s each on 32 vCPUs (AMD EPYC, Intel Xeon).", "RPBE relaxation of the crystal, in VASP (2 atoms): 80 s on 16 vCPUs (AMD EPYC).", "RPBE single point of the closed cell, in VASP, 2 runs (32 atoms): 591 to 850 s each on 32 vCPUs (AMD EPYC).", "RPBE single point of a slab, in VASP, 4 runs (32 atoms): 513 to 1,047 s each on 32 vCPUs (AMD EPYC).", "RPBE single point of a partly opened cut, in VASP, 2 runs (32 atoms): 788 to 1,382 s each on 32 vCPUs (AMD EPYC).", "r²SCAN+rVV10 single point of the closed cell, in VASP, 2 runs (32 atoms): 766 to 1,042 s each on 32 vCPUs (AMD EPYC).", "r²SCAN+rVV10 single point of a slab, in VASP, 4 runs (32 atoms): 769 to 2,191 s each on 32 vCPUs (AMD EPYC, Intel Xeon).", "r²SCAN+rVV10 single point of a partly opened cut, in VASP, 2 runs (32 atoms): 1,109 to 1,291 s each on 32 vCPUs (AMD EPYC, Intel Xeon).", "r²SCAN relaxation of the crystal with its guest, in VASP (32 atoms): 2,094 s on 32 vCPUs (AMD EPYC)."]}